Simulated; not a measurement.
{"series": "Reactions of Hf(CH3CH(CH3)O)4, by its Hf–OCH(CH3)2, at models of a dielectric's sites", "what_changes": "the site", "about": "These values are gathered from the members' own records, and the series may have further members that aren't given here. A pair of members is compared in the methods that have both. The methods disagree on it if two put it in opposite orders, each by more than any stated margin, and it's otherwise too close to tell if one is within that margin. Signs are counted likewise. A percentage is null where the mean size is within the margin. Agreement between methods doesn't show that they're right.", "quantities": [{"quantity": "the reaction's enthalpy at 298 K, in kJ/mol", "methods_and_checks": ["Single points in def2-TZVPD in PySCF, on ωB97X-D3(BJ) structures (or in a few cases ωB97X-V's) that the learned potential OrbMol-v2 proposed, with harmonic thermal terms. Each is one reaction of free molecules in the gas, which was listed by rule, and the pair may react faster in another way. Against measurements on small molecules, ωB97M-V missed three of our five marks. Its reaction enthalpies are off by 7 kJ/mol on average (8%) in 27 cases with no transition metal, which passed, and by 20 (24%) in 14 with one, which missed. Its 16 rates of abstraction are off threefold on average, which passed. Its 12 other rates are off twentyfold, and their changes between like cases by 106%, which missed. The worst are its only two of transition metals: Ti(NMe2)4 with NH3 is ten million times too slow, for no known reason, and Fe(CO)4 with H2, which changes spin, 20,000 times too fast. Its 20 activation energies are off by 7 kJ/mol (42%), which missed. In that order CCSD(T), which lacks that Ti case, is off by 6%, 16%, elevenfold, eightfold and 21%. Four more cases have no calculated rate. Nearly all the rates are of silanes and germanes, and none is of Mo, W, Ru, Rh or Ir, nor of an exchange between centres, a silylation, an addition to an oxo or a transfer of O. The second reactant is a small molecule that stands for one site of a surface, and its other groups only cap the bonds that would go on into the solid. It's free in the gas, so it lacks the solid's stiffness, crowding and neighbouring sites, and a cap that bends round and binds can set a value or a trend. Each molecule is taken as a monomer, though some dimerise, as many of Al's do. No site's model was checked against a measurement on a surface. So a small difference between two sites may be chance."], "members": [{"member": "a lone silanol, in its smallest model (silica, as SiH3OH), at its H–OSiH3: Hf(CH3CH(CH3)O)4 + SiH3OH → Hf(CH3CH(CH3)O)3(OSiH3) + CH3CH(CH3)OH", "note": "Its own record has doubts.", "ωB97M-V": -23.9, "PW6B95-D3(BJ)": -25.1, "PBE0-D3(BJ)": -23.8, "r²SCAN-D4": -23.5}, {"member": "an imide bridge (silicon nitride, as SiH3NHSiH3), at its H–N(SiH3)2: Hf(CH3CH(CH3)O)4 + SiH3NHSiH3 → Hf(CH3CH(CH3)O)3(N(SiH3)2) + CH3CH(CH3)OH", "note": "Its own record has doubts.", "ωB97M-V": 38.3, "PW6B95-D3(BJ)": 33.6, "PBE0-D3(BJ)": 35.2, "r²SCAN-D4": 38.8}], "agreement": {"margin": 4.0, "all methods": {"on_each_member's_sign": {"agree": 2, "disagree": 0}, "on_each_pair's_order": {"agree": 1, "disagree": 0}}, "PW6B95-D3(BJ) against ωB97M-V": {"on_each_member's_sign": {"agree": 2, "disagree": 0}, "on_each_pair's_order": {"agree": 1, "disagree": 0}, "mean_difference": -2.95, "mean_absolute_difference_as_percent_of_the_mean_size": 9.5, "mean_absolute_difference_in_changes_between_members_as_percent_of_their_mean_size": 5.6}, "PBE0-D3(BJ) against ωB97M-V": {"on_each_member's_sign": {"agree": 2, "disagree": 0}, "on_each_pair's_order": {"agree": 1, "disagree": 0}, "mean_difference": -1.5, "mean_absolute_difference_as_percent_of_the_mean_size": 5.1, "mean_absolute_difference_in_changes_between_members_as_percent_of_their_mean_size": 5.1}, "r²SCAN-D4 against ωB97M-V": {"on_each_member's_sign": {"agree": 2, "disagree": 0}, "on_each_pair's_order": {"agree": 1, "disagree": 0}, "mean_difference": 0.45, "mean_absolute_difference_as_percent_of_the_mean_size": 1.4, "mean_absolute_difference_in_changes_between_members_as_percent_of_their_mean_size": 0.2}}}, {"quantity": "the enthalpy of the fastest path's highest saddle over the free reactants at 298 K, in kJ/mol", "methods_and_checks": ["Single points in def2-TZVPD in PySCF, on ωB97X-D3(BJ) structures (or in a few cases ωB97X-V's) that the learned potential OrbMol-v2 proposed, with harmonic thermal terms. Each is one reaction of free molecules in the gas, which was listed by rule, and the pair may react faster in another way. Against measurements on small molecules, ωB97M-V missed three of our five marks. Its reaction enthalpies are off by 7 kJ/mol on average (8%) in 27 cases with no transition metal, which passed, and by 20 (24%) in 14 with one, which missed. Its 16 rates of abstraction are off threefold on average, which passed. Its 12 other rates are off twentyfold, and their changes between like cases by 106%, which missed. The worst are its only two of transition metals: Ti(NMe2)4 with NH3 is ten million times too slow, for no known reason, and Fe(CO)4 with H2, which changes spin, 20,000 times too fast. Its 20 activation energies are off by 7 kJ/mol (42%), which missed. In that order CCSD(T), which lacks that Ti case, is off by 6%, 16%, elevenfold, eightfold and 21%. Four more cases have no calculated rate. Nearly all the rates are of silanes and germanes, and none is of Mo, W, Ru, Rh or Ir, nor of an exchange between centres, a silylation, an addition to an oxo or a transfer of O. The second reactant is a small molecule that stands for one site of a surface, and its other groups only cap the bonds that would go on into the solid. It's free in the gas, so it lacks the solid's stiffness, crowding and neighbouring sites, and a cap that bends round and binds can set a value or a trend. Each molecule is taken as a monomer, though some dimerise, as many of Al's do. No site's model was checked against a measurement on a surface. So a small difference between two sites may be chance."], "members": [{"member": "a lone silanol, in its smallest model (silica, as SiH3OH), at its H–OSiH3: Hf(CH3CH(CH3)O)4 + SiH3OH → Hf(CH3CH(CH3)O)3(OSiH3) + CH3CH(CH3)OH", "note": "Its own record has doubts.", "ωB97M-V": -44.1, "PW6B95-D3(BJ)": -40.3, "PBE0-D3(BJ)": -43.2, "r²SCAN-D4": -47.5}, {"member": "an imide bridge (silicon nitride, as SiH3NHSiH3), at its H–N(SiH3)2: Hf(CH3CH(CH3)O)4 + SiH3NHSiH3 → Hf(CH3CH(CH3)O)3(N(SiH3)2) + CH3CH(CH3)OH", "note": "Its own record has doubts.", "ωB97M-V": -5.5, "PW6B95-D3(BJ)": -2.6, "PBE0-D3(BJ)": -8.2, "r²SCAN-D4": -7.0}], "agreement": {"margin": 4.0, "all methods": {"on_each_member's_sign": {"agree": 1, "disagree": 0, "too_close_to_tell": 1}, "on_each_pair's_order": {"agree": 1, "disagree": 0}}, "PW6B95-D3(BJ) against ωB97M-V": {"on_each_member's_sign": {"agree": 1, "disagree": 0, "too_close_to_tell": 1}, "on_each_pair's_order": {"agree": 1, "disagree": 0}, "mean_difference": 3.35, "mean_absolute_difference_as_percent_of_the_mean_size": 13.5, "mean_absolute_difference_in_changes_between_members_as_percent_of_their_mean_size": 2.3}, "PBE0-D3(BJ) against ωB97M-V": {"on_each_member's_sign": {"agree": 2, "disagree": 0}, "on_each_pair's_order": {"agree": 1, "disagree": 0}, "mean_difference": -0.9, "mean_absolute_difference_as_percent_of_the_mean_size": 7.3, "mean_absolute_difference_in_changes_between_members_as_percent_of_their_mean_size": 9.3}, "r²SCAN-D4 against ωB97M-V": {"on_each_member's_sign": {"agree": 2, "disagree": 0}, "on_each_pair's_order": {"agree": 1, "disagree": 0}, "mean_difference": -2.45, "mean_absolute_difference_as_percent_of_the_mean_size": 9.9, "mean_absolute_difference_in_changes_between_members_as_percent_of_their_mean_size": 4.9}}}]}